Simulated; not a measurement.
{"subject": "Diffusion of the Si interstitial along the coincidence interface of C54 TiSi2(001) with N-terminated wurtzite AlN(000-1)", "series": ["Interstitials diffusing along the coincidence interface of C54 TiSi2(001) with N-terminated wurtzite AlN(000-1), in which the moving element changes", "Diffusion of the Si interstitial along interfaces of TiSi2 (C54), in which the liner or cap changes"], "method": "Plane-wave PAW r²SCAN, at a cutoff of 510 eV, with no spin–orbit coupling, zero-point energy, tunnelling or entropy. The periodic cell has 153 sites and one defect, 9.5 Å from its images. Its size is fixed, as are the atoms at its second interface, 15.0 Å away through the TiSi2 and 10.1 Å on the other side. The perfect crystal's cell has 96 sites, and meshes that are about as dense. A learned potential proposed the defect's forms and the hops between them, some of several atoms at once, from 4.5 Å into the TiSi2, where heights are negative, to 1.0 Å beyond the interface. An optimiser of ours then relaxed on r²SCAN's forces the forms that might be lowest, and the forms and saddles of the lowest routes, aiming at 0.03 eV/Å, on 6 k-points and with a Gaussian smearing of 0.25 eV. Those runs had no spin. Hops in which atoms pass from site to site in a ring round the cell, or that take an antisite about half its width from the rest of the defect, were left out. Each relaxed hop was traced from end to end, in steps that move no atom by more than about 1 Å, so a short one may have no points but its ends and its top. No frequencies were calculated. Each energy is a single point on 28 k-points, with a search for lower electronic states, extrapolated from a smearing of 0.15 eV. There the program solves a few k-points and interpolates to the rest, and the search's trials take a coarser mesh. The other methods are such single points on r²SCAN's deciding structures, on 28 k-points, scaled to their own volume of TiSi2: PBEsol (480 eV, lengths × 0.996) and RPBE (480 eV, lengths × 1.0114). Lengths, charges and moments are r²SCAN's. A route is a chain of hops that carries the defect on without end, at least partly along the named direction, and its migration barrier is its highest point over that defect's lowest form. Forms with Si on the other element's site, beside an extra atom of that, were sought too, and a barrier counts from one if it's lowest. Hops to them weren't sought systematically, though any that turned up count, and that atom wasn't followed away. The clean interface has the crystal's composition, and a strongly bound defect may mean that a real one doesn't. Each migration barrier counts from the lowest state in its own cell, so where the interface binds the mover it can have a higher one than the crystal and still carry more.", "known_errors": "In random cases without a gap, a second search, twice as hard and on another potential, changed the easiest direction's value by 0.03 eV on average (2% of the mean value), and by over 0.1 eV in 4 of 32, and the other direction's by 0.02 eV on average (1% of the mean value), and by over 0.1 eV in 3 of 32. In tests, mostly of metals' grain boundaries, a new search in a cell of about twice the area changed the easiest direction's value by 0.15 eV on average (8% of the mean value), and by over 0.1 eV in 7 of 12, and the other direction's by 0.13 eV on average (6% of the mean value), and by over 0.1 eV in 3 of 11. One ordered boundary or interface at 0 K isn't a real one, which is more disordered and has many routes.", "lab_check": "This sort missed its lab check, of activation energies along wires' interfaces. Differences between liners or caps were off by 0.39 eV, or 128% of their measured size. Real liners and caps are often amorphous, and ours are crystals.", "clean_interface": {"method": "r²SCAN", "surface_cells_of_wire_and_partner": [4, 9], "angle_between_their_shortest_lattice_vectors_deg": 0.1, "wire_strain_percent": 0, "partner_principal_strains_percent": [2.5, 1.9], "wire_thickness_A": 15.0, "partner_thickness_A": 10.2, "wire_atoms_in_a_full_layer": 12, "wire_atoms_added_at_the_interface": -3, "wires_outer_layers": [{"atoms": 9, "spacing_from_the_partners_first_layer_A": 1.87}], "pairs_across_the_interface": {"Si-Al": {"shortest_A": 2.66, "within_2.78_A": {"pairs_per_nm2": 6.4, "mean_A": 2.73}}, "Si-N": {"shortest_A": 1.81, "within_2.18_A": {"pairs_per_nm2": 7.6, "mean_A": 1.86}}, "Ti-Al": {"shortest_A": 2.98, "within_3.37_A": {"pairs_per_nm2": 11.4, "mean_A": 3.1}}, "Ti-N": {"shortest_A": 2.06, "within_2.77_A": {"pairs_per_nm2": 3.8, "mean_A": 2.1}}}, "work_of_parting_one_layer_within_the_wire_J_m2": 2.98, "found_by": "learned potentials' searches over translations and the number of the wire's formula units, with the lowest forms relaxed in r²SCAN. The orientation and termination were chosen, and the interface was kept sharp.", "antisites": "Unlike atoms of the wire have changed places beside the clean interface, so some may lie on the other element's sites. Sites here are named by their atoms in the clean cell. So a guest or vacancy in such an atom's place is really on the other sublattice, and its binding includes that antisite's removal, while the other element in its place restores the crystal's order."}, "in_the_perfect_crystal": [{"defect": "the Si interstitial", "searched": {"PET-MAD": {"starts": 142, "forms": 4, "paths": 186}, "r²SCAN": {"forms": 3, "paths": 1, "further_tops_looked_at": 4}}, "forms": [{"form": "A", "atoms_between_sites": ["Si", "Si"], "Si_atom_farthest_off_a_site": {"neighbours_A": {"Si": [2.24, 2.25, 2.26, 2.4], "Ti": [2.47, 2.6, 2.63, 2.72]}, "next_atom_beyond_those_A": 3.02, "Voronoi_volume_A3": 12.3, "from_the_nearest_Si_site_A": 1.22, "Bader_charge_e": -0.81}, "host_atoms_well_off_their_sites": 2, "over_the_lowest_form_eV": {"r²SCAN": 0.0}}, {"form": "B", "atoms_between_sites": ["Si", "Si", "Si"], "Si_atom_farthest_off_a_site": {"neighbours_A": {"Si": [2.25, 2.25, 2.27, 2.28], "Ti": [2.56, 2.56, 2.75, 2.77, 2.78]}, "next_atom_beyond_those_A": 3.68, "Voronoi_volume_A3": 12.1, "from_the_nearest_Si_site_A": 1.55, "Bader_charge_e": -0.79}, "host_atoms_well_off_their_sites": 3, "over_the_lowest_form_eV": {"r²SCAN": 0.06}}, {"form": "C", "atoms_between_sites": ["Si"], "Si_atom_farthest_off_a_site": {"neighbours_A": {"Si": [2.19, 2.19, 2.25, 2.25], "Ti": [2.56, 2.58, 2.63, 2.63]}, "next_atom_beyond_those_A": 3.06, "Voronoi_volume_A3": 11.4, "from_the_nearest_Si_site_A": 1.69}, "host_atoms_well_off_their_sites": 1, "over_the_lowest_form_eV": {"r²SCAN": 0.15}}], "main_hops": [{"hop": 1, "between_forms": ["A", "A"], "atoms_that_move_A": [["Si", 1.11], ["Si", 1.11]], "Si_at_the_top": {"neighbours_A": {"Si": [2.25, 2.28, 2.34, 2.57], "Ti": [2.45, 2.55, 2.62, 2.68]}, "next_atom_beyond_those_A": 3.08, "Voronoi_volume_A3": 12.8, "Bader_charge_e": -0.73}, "top_over_its_two_ends_eV": {"r²SCAN": [0.06, 0.06]}, "top_over_the_lowest_form_eV": {"r²SCAN": 0.06}}], "lowest_route_in_any_direction": {"hops_in_a_repeat": 2, "repeat_A": 4.78, "highest_hop": 1, "migration_barrier_eV": {"r²SCAN": 0.06, "PBEsol": 0.1, "RPBE": 0.08}}}], "at_the_interface": [{"defect": "the Si interstitial", "searched": {"PET-MAD": {"starts": 378, "forms": 35, "paths": 161}, "r²SCAN": {"forms": 7, "paths": 4, "further_tops_looked_at": 5}}, "forms": [{"form": "A", "atoms_between_sites": ["Si"], "Si_atom_farthest_off_a_site": {"height_A": -1.78, "neighbours_A": {"Si": [2.26, 2.27, 2.3, 2.3]}, "next_atom_beyond_those_A": 2.76, "Voronoi_volume_A3": 15.0, "from_the_nearest_Si_site_A": 1.69}, "host_atoms_well_off_their_sites": 1, "over_the_lowest_form_eV": {"r²SCAN": 0.0}}, {"form": "B", "atoms_between_sites": ["Si", "Si", "Si"], "Si_atom_farthest_off_a_site": {"height_A": -1.74, "neighbours_A": {"Si": [2.25, 2.29, 2.3, 2.31]}, "next_atom_beyond_those_A": 2.73, "Voronoi_volume_A3": 14.8, "from_the_nearest_Si_site_A": 1.52}, "host_atoms_well_off_their_sites": 3, "over_the_lowest_form_eV": {"r²SCAN": 0.68}}, {"form": "C", "atoms_between_sites": ["Si"], "Si_atom_farthest_off_a_site": {"height_A": -1.63, "neighbours_A": {"Si": [2.29, 2.31, 2.38, 2.51, 2.54], "Ti": [2.58]}, "next_atom_beyond_those_A": 3.01, "Voronoi_volume_A3": 14.6, "from_the_nearest_Si_site_A": 1.79, "Bader_charge_e": -0.47}, "host_atoms_well_off_their_sites": 1, "over_the_lowest_form_eV": {"r²SCAN": 0.73}}, {"form": "D", "atoms_between_sites": ["Si"], "Si_atom_farthest_off_a_site": {"height_A": -1.65, "neighbours_A": {"Si": [2.28, 2.31, 2.39, 2.5, 2.51], "Ti": [2.6]}, "next_atom_beyond_those_A": 2.99, "Voronoi_volume_A3": 14.7, "from_the_nearest_Si_site_A": 1.77, "Bader_charge_e": -0.42}, "host_atoms_well_off_their_sites": 1, "over_the_lowest_form_eV": {"r²SCAN": 0.74}}, {"form": "E", "atoms_between_sites": ["Si"], "Si_atom_farthest_off_a_site": {"height_A": -1.66, "neighbours_A": {"Si": [2.3, 2.3, 2.49, 2.51], "Ti": [2.33, 2.34, 2.66, 2.72]}, "next_atom_beyond_those_A": 3.16, "Voronoi_volume_A3": 12.5, "from_the_nearest_Si_site_A": 2.11, "Bader_charge_e": -0.73}, "host_atoms_well_off_their_sites": 1, "over_the_lowest_form_eV": {"r²SCAN": 1.17}}, {"form": "F", "atoms_between_sites": ["Si", "Si", "Si"], "Si_atom_farthest_off_a_site": {"height_A": -1.73, "neighbours_A": {"Si": [2.29, 2.3, 2.32, 2.49, 2.84], "Ti": [2.58, 2.83]}, "next_atom_beyond_those_A": 3.15, "Voronoi_volume_A3": 14.9, "from_the_nearest_Si_site_A": 1.59, "Bader_charge_e": -0.61}, "host_atoms_well_off_their_sites": 3, "over_the_lowest_form_eV": {"r²SCAN": 1.39}}, {"form": "G", "atoms_between_sites": ["Si", "Si", "Si"], "Si_atom_farthest_off_a_site": {"height_A": -1.94, "neighbours_A": {"Si": [2.34, 2.35, 2.37, 2.51], "Ti": [2.69, 2.7]}, "next_atom_beyond_those_A": 3.04, "Voronoi_volume_A3": 15.8, "from_the_nearest_Si_site_A": 1.47, "Bader_charge_e": -0.36}, "host_atoms_well_off_their_sites": 3, "over_the_lowest_form_eV": {"r²SCAN": 1.59}}], "main_hops": [{"hop": 1, "between_forms": ["B", "C"], "atoms_that_move_A": [["Si", 1.71], ["Si", 1.66], ["Si", 1.56], ["Si", 0.88]], "Si_at_the_top": {"height_A": -2.28, "neighbours_A": {"Si": [2.3, 2.31, 2.36], "Ti": [2.61, 2.64]}, "next_atom_beyond_those_A": 2.97, "Voronoi_volume_A3": 16.3, "Bader_charge_e": -0.44}, "top_over_its_two_ends_eV": {"r²SCAN": [0.57, 0.51]}, "top_over_the_lowest_form_eV": {"r²SCAN": 1.25}}, {"hop": 2, "between_forms": ["G", "C"], "atoms_that_move_A": [["Si", 1.4], ["Si", 1.11]], "Si_at_the_top": {"height_A": -1.97, "neighbours_A": {"Si": [2.35, 2.36, 2.4, 2.5], "Ti": [2.67, 2.7]}, "next_atom_beyond_those_A": 3.06, "Voronoi_volume_A3": 16.0, "Bader_charge_e": -0.35}, "top": "Its higher end, as no barrier was found between the two.", "top_over_its_two_ends_eV": {"r²SCAN": [0.0, 0.86]}, "top_over_the_lowest_form_eV": {"r²SCAN": 1.59}}, {"hop": 3, "between_forms": ["G", "B"], "atoms_that_move_A": [["Si", 1.62], ["Si", 1.35], ["Si", 0.92], ["Si", 0.84]], "Si_at_the_top": {"height_A": -2.18, "neighbours_A": {"Si": [2.33, 2.39, 2.44, 2.57], "Ti": [2.63, 2.65]}, "next_atom_beyond_those_A": 3.27, "Voronoi_volume_A3": 16.2, "Bader_charge_e": -0.36}, "top_over_its_two_ends_eV": {"r²SCAN": [0.03, 0.95]}, "top_over_the_lowest_form_eV": {"r²SCAN": 1.63}}], "lowest_route_along_[110]": {"hops_in_a_repeat": 3, "repeat_A": {"[110]": 4.72, "the normal to [110]": 8.26}, "highest_hop": 3, "migration_barrier_eV": {"r²SCAN": 1.63, "PBEsol": 1.56, "RPBE": 1.46}}, "lowest_route_along_the_normal_to_[110]": {"hops_in_a_repeat": 3, "repeat_A": {"[110]": 4.72, "the normal to [110]": 8.26}, "highest_hop": 3, "migration_barrier_eV": {"r²SCAN": 1.63, "PBEsol": 1.56, "RPBE": 1.46}}}], "result": {"in the perfect crystal": {"migration_barrier_eV": {"r²SCAN": 0.06, "PBEsol": 0.1, "RPBE": 0.08}}, "along [110]": {"migration_barrier_eV": {"r²SCAN": 1.63, "PBEsol": 1.56, "RPBE": 1.46}}, "along the normal to [110]": {"migration_barrier_eV": {"r²SCAN": 1.63, "PBEsol": 1.56, "RPBE": 1.46}}, "segregation_energy_eV_negative_if_bound": {"r²SCAN": -2.94, "PBEsol": -2.89, "RPBE": -2.79}, "easiest_top_over_the_lowest_state_in_the_perfect_crystal_eV": {"r²SCAN": -1.31, "PBEsol": -1.33, "RPBE": -1.33}, "easiest_direction_less_the_perfect_crystal_eV": {"r²SCAN": 1.57, "PBEsol": 1.46, "RPBE": 1.38}, "agreement": "The methods agree on the sign. In r²SCAN, PBEsol and RPBE the migration barrier is higher along the interface. They span 0.19 eV, or 12% of the largest.", "with_the_segregation_energy_counted": {"about": "That difference plus the segregation energy is the change in the activation energy of the flux that this defect carries, while it's dilute and in equilibrium with the perfect crystal. A strongly bound one soon fills its sites, and then gains less. Another defect may carry more.", "easiest_direction_less_the_perfect_crystal_eV": {"r²SCAN": -1.37, "PBEsol": -1.43, "RPBE": -1.41}, "agreement": "The methods agree on the sign. In r²SCAN, PBEsol and RPBE that flux has a lower activation energy along the interface. They span 0.06 eV, or 4% of the largest."}, "log10_rates": {"about": "The common logarithm of (kT/h) exp(−E/kT), per second, with that migration barrier as E. The prefactor is assumed, and entropies and correlation are left out, so it may be off by a few powers of ten. It's for a defect that is already there.", "at_100_C": {"easiest direction": {"r²SCAN": -9.1, "PBEsol": -8.2, "RPBE": -6.8, "spread": 2.3}, "perfect crystal": {"r²SCAN": 12.1, "PBEsol": 11.5, "RPBE": 11.8, "spread": 0.6}}, "at_400_C": {"easiest direction": {"r²SCAN": 0.9, "PBEsol": 1.5, "RPBE": 2.2, "spread": 1.3}, "perfect crystal": {"r²SCAN": 12.7, "PBEsol": 12.4, "RPBE": 12.5, "spread": 0.3}}}}, "structures": {"of": "the Si interstitial, at the interface, relaxed in r²SCAN", "cell_A": [[9.5153, 0.0, 0.0], [4.7153, 8.2648, 0.0], [1.3035, 1.5472, 25.1302]], "interface_at_z_A": 12.57, "symbols": "Ti Ti Ti Ti N N N N N N N N N Al Al Al Al Al Al Al Al Al Si Si Si Si Si Si Si Si Ti Ti Ti Ti Ti Ti Ti Ti Ti Ti Ti Ti Ti Ti Ti Ti Ti Ti Ti Ti Ti Ti Ti N N N N N N N N N Al Al Al Al Al Al Al Al Al N N N N N N N N N Al Al Al Al Al Al Al Al Al N N N N N N N N N Al Al Al Al Al Al Al Al Al Si Si Si Si Si Si Si Si Si Si Si Si Si Si Si Si Si Si Si Si Si Si Si Si Si Si Si Si Si Si Si Si Si Si Si Si Si Si Si Si Si Si Si Si Si Si Si", "lowest_form_A": [[10.91, 2.66, 24.01], [6.25, 2.65, 23.95], [13.3, 6.86, 24.0], [8.53, 6.82, 24.01], [9.99, 7.76, 20.85], [8.43, 5.04, 20.83], [6.84, 2.28, 20.96], [6.82, 7.77, 20.88], [5.26, 5.02, 20.75], [3.68, 2.25, 20.75], [13.16, 7.75, 20.98], [11.58, 5.03, 20.73], [10.03, 2.28, 20.96], [10.04, 5.92, 21.36], [8.44, 3.24, 21.49], [11.55, 8.68, 21.51], [6.82, 5.91, 21.4], [5.18, 3.23, 21.4], [8.42, 8.72, 21.41], [13.19, 5.83, 21.39], [11.7, 3.24, 21.38], [14.78, 8.69, 21.55], [6.07, 8.25, 24.02], [8.46, 9.47, 23.87], [11.07, 8.27, 23.99], [13.36, 9.54, 24.12], [3.76, 4.09, 23.59], [6.24, 5.48, 23.87], [8.57, 3.92, 23.98], [10.75, 5.46, 23.88], [13.19, 7.32, 1.08], [8.42, 7.31, 0.93], [10.84, 3.18, 0.83], [6.07, 3.19, 0.94], [6.04, 7.33, 3.09], [10.81, 7.31, 3.09], [3.69, 3.17, 3.05], [8.44, 3.2, 3.1], [4.86, 5.25, 5.23], [9.63, 5.23, 5.19], [2.51, 1.13, 5.2], [7.26, 1.14, 5.21], [7.23, 5.27, 7.37], [12.05, 5.26, 7.27], [4.83, 1.11, 7.27], [9.64, 1.11, 7.38], [6.14, 3.35, 9.54], [10.74, 3.04, 9.54], [8.42, 7.24, 9.52], [13.16, 7.4, 9.54], [8.43, 3.18, 11.57], [11.72, 8.82, 11.55], [9.88, 5.85, 11.55], [9.97, 5.96, 13.7], [8.45, 3.17, 13.65], [11.66, 8.67, 13.67], [6.8, 5.93, 13.37], [5.3, 3.14, 13.59], [8.44, 8.7, 13.43], [3.65, 5.94, 13.44], [2.06, 3.22, 13.61], [5.28, 8.71, 13.39], [10.06, 7.78, 14.08], [8.42, 5.0, 14.06], [6.94, 2.21, 14.16], [6.84, 7.76, 13.92], [5.24, 5.01, 13.98], [3.66, 2.26, 14.06], [13.22, 7.77, 14.05], [11.56, 5.08, 14.14], [10.01, 2.25, 14.1], [10.0, 7.8, 15.99], [8.4, 5.01, 15.98], [6.87, 2.26, 16.03], [6.83, 7.77, 15.86], [5.25, 5.02, 15.9], [3.68, 2.26, 15.94], [13.22, 7.76, 15.96], [11.61, 5.03, 16.01], [10.03, 2.23, 15.98], [9.98, 5.96, 16.47], [8.44, 3.18, 16.53], [11.61, 8.68, 16.52], [6.83, 5.95, 16.48], [5.28, 3.18, 16.49], [8.4, 8.68, 16.49], [3.69, 5.95, 16.51], [2.09, 3.17, 16.51], [5.26, 8.68, 16.54], [10.0, 5.95, 18.37], [8.45, 3.18, 18.45], [11.6, 8.69, 18.45], [6.84, 5.96, 18.37], [5.28, 3.18, 18.38], [8.4, 8.68, 18.39], [13.2, 5.96, 18.39], [11.6, 3.18, 18.39], [14.76, 8.69, 18.45], [10.0, 7.77, 18.94], [8.43, 5.03, 18.93], [6.86, 2.26, 19.0], [6.83, 7.77, 18.99], [5.26, 5.02, 18.9], [3.68, 2.26, 18.9], [13.18, 7.77, 19.03], [11.59, 5.03, 18.87], [10.03, 2.27, 19.01], [6.01, 5.93, 0.97], [1.39, 0.45, 0.94], [10.79, 5.92, 0.98], [6.09, 0.44, 0.98], [3.64, 1.79, 0.88], [3.73, 4.58, 0.93], [8.44, 1.79, 0.99], [8.49, 4.58, 0.95], [6.09, 4.58, 3.09], [8.4, 5.93, 3.08], [10.85, 4.54, 3.05], [3.65, 5.88, 3.12], [3.74, 0.47, 3.05], [6.04, 1.8, 3.08], [8.48, 0.47, 3.13], [1.28, 1.81, 3.05], [7.22, 3.87, 5.22], [7.27, 6.64, 5.21], [2.46, 3.85, 5.16], [12.03, 6.66, 5.19], [9.57, 7.98, 5.17], [4.92, 2.53, 5.18], [4.82, 8.01, 5.22], [9.68, 2.5, 5.21], [7.26, 2.52, 7.36], [9.62, 3.86, 7.34], [2.54, 2.56, 7.32], [4.82, 3.81, 7.34], [9.63, 6.64, 7.3], [11.96, 8.0, 7.31], [4.89, 6.69, 7.34], [7.18, 7.96, 7.32], [8.33, 1.79, 9.47], [8.55, 4.59, 9.46], [3.42, 1.44, 9.36], [3.67, 3.19, 10.79], [10.83, 5.85, 9.31], [10.75, 8.79, 9.31], [6.0, 8.56, 9.59], [5.59, 2.57, 11.9], [9.59, 0.83, 11.6], [9.1, 8.6, 11.68], [11.26, 3.75, 11.92], [12.51, 6.04, 11.69], [7.31, 5.55, 11.59], [3.93, 4.94, 9.38], [6.07, 6.08, 9.57]], "top_of_the_easiest_route_A": [[10.91, 2.66, 24.01], [6.25, 2.65, 23.95], [13.3, 6.86, 24.0], [8.53, 6.82, 24.01], [9.99, 7.76, 20.85], [8.43, 5.04, 20.83], [6.84, 2.28, 20.96], [6.82, 7.77, 20.88], [5.26, 5.02, 20.75], [3.68, 2.25, 20.75], [13.16, 7.75, 20.98], [11.58, 5.03, 20.73], [10.03, 2.28, 20.96], [10.04, 5.92, 21.36], [8.44, 3.24, 21.49], [11.55, 8.68, 21.51], [6.82, 5.91, 21.4], [5.18, 3.23, 21.4], [8.42, 8.72, 21.41], [13.19, 5.83, 21.39], [11.7, 3.24, 21.38], [14.78, 8.69, 21.55], [6.07, 8.25, 24.02], [8.46, 9.47, 23.87], [11.07, 8.27, 23.99], [13.36, 9.54, 24.12], [3.76, 4.09, 23.59], [6.24, 5.48, 23.87], [8.57, 3.92, 23.98], [10.75, 5.46, 23.88], [13.19, 7.32, 1.07], [8.42, 7.31, 0.92], [10.83, 3.18, 0.82], [6.07, 3.2, 0.93], [6.03, 7.33, 3.08], [10.8, 7.31, 3.06], [3.69, 3.18, 3.03], [8.43, 3.2, 3.1], [4.86, 5.26, 5.18], [9.62, 5.24, 5.17], [2.5, 1.13, 5.14], [7.25, 1.15, 5.19], [7.17, 5.3, 7.4], [11.98, 5.26, 7.23], [4.88, 1.12, 7.21], [9.65, 1.09, 7.38], [6.08, 3.23, 9.48], [10.77, 3.22, 9.5], [8.51, 7.36, 9.56], [13.06, 7.3, 9.56], [8.4, 3.16, 11.61], [11.72, 8.89, 11.51], [9.86, 5.7, 11.53], [10.01, 5.94, 13.63], [8.46, 3.17, 13.64], [11.62, 8.65, 13.62], [6.84, 5.94, 13.48], [5.27, 3.17, 13.55], [8.47, 8.67, 13.6], [3.67, 5.96, 13.56], [2.13, 3.2, 13.54], [5.25, 8.69, 13.49], [10.06, 7.74, 14.14], [8.44, 5.0, 14.08], [6.89, 2.21, 14.1], [6.84, 7.77, 14.03], [5.26, 5.02, 14.03], [3.69, 2.26, 14.1], [13.19, 7.79, 14.11], [11.58, 5.04, 14.12], [10.04, 2.26, 14.08], [10.02, 7.77, 16.02], [8.42, 5.01, 15.99], [6.86, 2.25, 15.99], [6.83, 7.77, 15.93], [5.26, 5.01, 15.93], [3.69, 2.26, 15.98], [13.2, 7.77, 16.0], [11.62, 5.01, 16.0], [10.05, 2.25, 15.97], [10.0, 5.94, 16.51], [8.45, 3.17, 16.52], [11.61, 8.69, 16.55], [6.85, 5.94, 16.5], [5.29, 3.18, 16.51], [8.42, 8.68, 16.51], [3.69, 5.95, 16.52], [2.1, 3.17, 16.53], [5.26, 8.69, 16.55], [10.01, 5.94, 18.39], [8.45, 3.17, 18.44], [11.6, 8.7, 18.46], [6.85, 5.95, 18.39], [5.29, 3.18, 18.39], [8.41, 8.68, 18.4], [13.2, 5.96, 18.4], [11.6, 3.17, 18.4], [14.76, 8.7, 18.46], [10.0, 7.77, 18.95], [8.43, 5.02, 18.94], [6.86, 2.27, 19.01], [6.83, 7.77, 18.99], [5.27, 5.02, 18.9], [3.69, 2.25, 18.9], [13.18, 7.77, 19.03], [11.6, 5.02, 18.88], [10.04, 2.26, 19.02], [6.01, 5.94, 0.96], [1.39, 0.45, 0.94], [10.78, 5.92, 0.97], [6.08, 0.45, 0.97], [3.63, 1.8, 0.86], [3.72, 4.58, 0.92], [8.44, 1.8, 0.99], [8.48, 4.58, 0.95], [6.1, 4.58, 3.07], [8.39, 5.94, 3.07], [10.84, 4.54, 3.03], [3.63, 5.89, 3.09], [3.73, 0.48, 3.02], [6.04, 1.8, 3.06], [8.48, 0.47, 3.12], [1.26, 1.82, 3.03], [7.21, 3.89, 5.23], [7.25, 6.63, 5.21], [2.46, 3.85, 5.14], [12.01, 6.66, 5.16], [9.55, 7.98, 5.14], [4.9, 2.54, 5.14], [4.82, 8.01, 5.22], [9.66, 2.5, 5.21], [7.27, 2.5, 7.34], [9.57, 3.9, 7.34], [2.46, 2.52, 7.28], [4.84, 3.86, 7.29], [9.61, 6.64, 7.28], [11.96, 8.0, 7.28], [4.73, 6.62, 7.27], [7.33, 8.03, 7.24], [8.38, 1.76, 9.48], [8.45, 4.63, 9.49], [3.76, 1.99, 9.24], [3.6, 4.42, 9.33], [10.8, 5.91, 9.29], [10.76, 8.77, 9.27], [5.38, 5.61, 10.38], [6.0, 7.61, 9.13], [5.4, 2.66, 11.79], [9.6, 0.72, 11.69], [8.92, 8.78, 11.83], [11.64, 3.72, 11.76], [12.76, 5.88, 11.78], [7.31, 5.68, 11.69], [11.72, 1.01, 10.69]]}, "run_times": ["search for forms and paths on the learned potential PET-MAD (154 atoms): 3,391 s on 16 vCPUs (AMD EPYC).", "r²SCAN relaxations of forms, paths and saddles in the DFT code, 16 runs (97 to 154 atoms): 210 to 2,846 s each on 8 vCPUs (AMD EPYC, Intel Xeon).", "search for forms and paths on the learned potential PET-MAD, 9 runs (97 to 154 atoms): 2 to 1,745 s each on 8 vCPUs (AMD EPYC).", "r²SCAN single point, with a search for lower electronic states, in the DFT code, 10 runs (153 to 154 atoms): 42 to 71 s each on one H100.", "PBEsol stresses of the perfect crystal, for its lattice, in the DFT code (6 atoms): 76 s on 16 vCPUs (AMD EPYC).", "PBEsol single point, with a search for lower electronic states, in the DFT code, 4 runs (153 to 154 atoms): 23 to 34 s each on one H100.", "RPBE stresses of the perfect crystal, for its lattice, in the DFT code (6 atoms): 59 s on 16 vCPUs (AMD EPYC).", "RPBE single point, with a search for lower electronic states, in the DFT code, 4 runs (153 to 154 atoms): 23 to 31 s each on one H100.", "r²SCAN single point, with a search for lower electronic states, in the DFT code, 5 runs (96 to 97 atoms): 461 to 540 s each on 8 vCPUs (AMD EPYC, Intel Xeon).", "PBEsol single point, with a search for lower electronic states, in the DFT code, 3 runs (96 to 97 atoms): 219 to 241 s each on 8 vCPUs (AMD EPYC).", "RPBE single point, with a search for lower electronic states, in the DFT code, 3 runs (96 to 97 atoms): 198 to 206 s each on 8 vCPUs (AMD EPYC)."]}